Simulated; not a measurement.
{"material": "P2₁/c Ba₃As₁₄(010) on P6₃mc CdBr₂(0001) [4H polytype]", "family": "junctions of semiconductors and insulators", "design": {"substrate": "CdBr2", "film": "Ba3As14", "fit": 1}, "method": "One abrupt interface between two stoichiometric slabs in vacuum, at 0 K, with the film strained to the substrate. Indices are on the axes of each space group's standard setting. Each crystal was relaxed beforehand in r²SCAN+rVV10 in VASP. The learned potential PET-MAD ranked its faces and endings, and with D3 chose the arrangement, and but for magnetic metals and some other magnets set the film's thinning and inner displacements and each slab's far face, which DFT holds as they are. r²SCAN+rVV10 in our DFT code (PAW, 480 eV, dipole correction) relaxed up to 6 Å on each side of the interface, and the same atoms of each slab alone, for up to three pairs of endings. The values are those of the pair with the highest work of separation less the cost of its two cuts, which is the potential's less what the bare slabs gain in DFT. Band edges are those of the unstrained bulk crystals in HSE06, plus any spin–orbit shift from r²SCAN in VASP, lined up by the atoms' potentials in each slab's middle, and followed to the interface along any field there.", "check_against_measurements": {"summary": "The valence offsets were compared with published measurements on 103 pairs, whatever face was measured, and the conduction offsets on 40, many of them derived from measured gaps. They were 0.91 and 0.93 eV off (root mean square). Half of the valence offsets were within 0.38 eV, but 19 missed by over 1 eV, and the worst by 3.9 eV. Sorted afterwards, those with a face that is said to be made neutral by a partly filled plane, or with a warning of a field, did no better than predicting no change, and those with a gap of over 6 eV were about 1.2 eV off. The work and the dipole are unchecked. About a fifth of the library was added after this comparison: most of its magnets, ordered alloys and semimetals, every crystal of over 24 atoms, and those with Pr, Nd or a noble gas.", "properties": {"valence offset": {"bar": "missed, with a mean error in a change of 0.92 eV, against a bar of 0.35 and 1.76 for predicting no change", "least_change_taken_as_resolved": "0.95 eV"}, "conduction offset": {"bar": "missed, with a mean error in a change of 0.70 eV, against a bar of 0.35 and 1.42 for predicting no change", "least_change_taken_as_resolved": "0.95 eV"}}}, "warnings": ["Only those faces of Ba₃As₁₄ that have small cells were tried, so it may have one of lower energy.", "Nothing tests how far the two crystals would react in time, or whether this interface could be grown. Other faces, endings or oxygen contents can give very different values."], "caution": "Some of these results are doubtful; see the notes after them.", "substrate": {"formula": "CdBr2", "space_group": "P6_3mc", "lattice_lengths_A": [3.99, 3.99, 12.612], "face": "(0001)", "cells_in_the_ending": 1, "outer_planes_before_relaxing": "Br, Cd at 1.6 Å", "on_the_relaxed_bare_face": "each element's outermost atom lies at a depth of 0.0 Å for Br and 1.6 Å for Cd", "hse06_gap_eV": 3.89, "r2scan_rvv10_gap_without_spin_orbit_coupling_eV": 3.42, "spin_orbit_coupling_included": true, "bare_ionisation_energy_eV": 7.82, "bare_electron_affinity_eV": 3.94}, "film": {"formula": "Ba3As14", "space_group": "P2_1/c", "lattice_lengths_A": [6.878, 13.681, 12.175], "face": "(010)", "cells_in_the_ending": 1, "outer_planes_before_relaxing": "As, As at 0.8 Å, As at 1.3 Å, BaAs at 1.8 Å (the cut goes through a plane of As₂, and leaves it partly filled, with As)", "on_the_relaxed_bare_face": "each element's outermost atom lies at a depth of 0.0 Å for As and 2.1 Å for Ba", "note": "The lattice lengths are the unstrained crystal's, and the bare levels the strained film's.", "hse06_gap_eV": 1.76, "r2scan_rvv10_gap_without_spin_orbit_coupling_eV": 1.4, "spin_orbit_coupling_included": true, "bare_ionisation_energy_eV": 5.5, "bare_electron_affinity_eV": 3.74}, "fit": "2 cells of Ba₃As₁₄(010) on 10 of CdBr₂(0001), with [100] along [1-100], in 137.9 Å² and 256 atoms; the film is strained by +0.5% and −0.9% in the plane and +0.6% along its normal", "values": {"valence_offset_eV": 3.08, "conduction_offset_eV": 0.95, "work_of_separation_J_per_m2": 0.05, "shortest_distance_across_A": 3.32, "interface_dipole_eV": 0.76, "alignment": "staggered (type II), with the lower conduction edge in CdBr₂ and the higher valence edge in Ba₃As₁₄"}, "standard_errors": {}, "definitions": {"valence_offset_eV": "The film's valence edge less the substrate's.", "conduction_offset_eV": "The film's conduction edge less the substrate's.", "work_of_separation_J_per_m2": "The energy to part the interface into two relaxed slabs, with the film still strained.", "shortest_distance_across_A": "The shortest distance between an atom of the substrate and one of the film.", "interface_dipole_eV": "How far joining raises the film's levels against the substrate's, from where a common vacuum level puts them."}, "search": ["the learned potential PET-MAD, with D3's dispersion, relaxed 32 placings, and has a work of separation of 0.20 J/m² for this one", "CdBr₂ ends, before relaxing and in one cell of its face, in Br, Cd at 1.6 Å", "Ba₃As₁₄ ends, before relaxing and in one cell of its face, in As, As at 0.8 Å, As at 1.3 Å, BaAs at 1.8 Å (the cut goes through a plane of As₂, and leaves it partly filled, with As)", "this CdBr₂ is the 4H polytype, with four planes of anions to a repeat"], "other_endings": [], "bonding": "shortest distance across 3.32 Å (As–Br, the film's atom first); contacts within 1.17 times their covalent radii and 0.7 Å of both atoms' shortest: Ba–Br 0.7 per nm² at 3.59 Å", "structure": {"cell_A": [[0.0, 6.911, 0.0], [-19.95, 0.0, 0.0], [0.0, 0.0, 67.2]], "symbols": "Br Cd Br Br Cd Br Br Cd Br Br Cd Br Br Cd Br Br Cd Br Br Cd Br Br Cd Br Br Cd Br Br Cd Br Br Cd Br Br Cd Br Br Cd Br Br Cd Br Br Cd Br Br Cd Br Br Cd Br Br Cd Br Br Cd Br Br Cd Br Br Cd Br Br Cd Br Br Cd Br Br Cd Br Br Cd Br Br Cd Br Br Cd Br Br Cd Br Br Cd Br Br Cd Br Br Cd Br Br Cd Br Br Cd Br Br Cd Br Br Cd Br Br Cd Br Br Cd Br Br Cd Br Br Cd Br Br Cd Br As As As Ba As As As As Ba As As As As Ba As As As As As As Ba As As As As Ba As As As As Ba As As As As As As Ba As As As As Ba As As As As Ba As As As As As As Ba As As As As Ba As As As As Ba As As As As As As Ba As As As As Ba As As As As Ba As As As As As As Ba As As As As Ba As As As As Ba As As As As As As Ba As As As As Ba As As As As Ba As As As As As As Ba As As As As Ba As As As As Ba As As As", "substrate_atoms": 120, "positions_from_the_learned_potential_A": [[-15.96, 2.3, 7.34], [-13.96, 1.15, 8.9], [-15.96, 6.91, 10.46], [-13.96, 1.15, 13.6], [-15.96, 2.3, 15.17], [-15.96, 0.0, 16.74], [-15.96, 2.3, 19.91], [-13.96, 1.15, 21.48], [-15.96, 0.0, 23.05], [-13.94, 1.22, 26.28], [-16.03, 2.28, 27.69], [-15.92, 0.02, 29.39], [-17.95, 5.75, 7.34], [-15.96, 4.6, 8.9], [-17.95, 3.45, 10.46], [-15.96, 4.61, 13.6], [-17.95, 5.76, 15.17], [-17.95, 3.46, 16.74], [-17.95, 5.76, 19.91], [-15.96, 4.61, 21.48], [-17.95, 3.46, 23.05], [-15.93, 4.62, 26.24], [-17.97, 5.77, 27.78], [-17.89, 3.44, 29.29], [-11.97, 2.3, 7.34], [-9.97, 1.15, 8.9], [-11.97, 6.91, 10.46], [-9.97, 1.15, 13.6], [-11.97, 2.3, 15.17], [-11.97, 0.0, 16.74], [-11.97, 2.3, 19.91], [-9.97, 1.15, 21.48], [-11.97, 0.0, 23.05], [-10.07, 1.18, 26.18], [-11.95, 2.42, 27.71], [-11.95, 0.03, 29.41], [-13.96, 5.75, 7.34], [-11.97, 4.6, 8.9], [-13.96, 3.45, 10.46], [-11.97, 4.61, 13.6], [-13.96, 5.76, 15.17], [-13.96, 3.46, 16.74], [-13.96, 5.76, 19.91], [-11.97, 4.61, 21.48], [-13.96, 3.46, 23.05], [-11.99, 4.72, 26.23], [-14.02, 5.8, 27.75], [-13.88, 3.51, 29.44], [-7.98, 2.3, 7.34], [-5.98, 1.15, 8.9], [-7.98, 6.91, 10.46], [-5.98, 1.15, 13.6], [-7.98, 2.3, 15.17], [-7.98, 0.0, 16.74], [-7.98, 2.3, 19.91], [-5.98, 1.15, 21.48], [-7.98, 0.0, 23.05], [-5.92, 1.03, 25.99], [-7.89, 2.2, 27.42], [-7.98, 0.06, 29.19], [-9.97, 5.75, 7.34], [-7.98, 4.6, 8.9], [-9.97, 3.45, 10.46], [-7.98, 4.61, 13.6], [-9.97, 5.76, 15.17], [-9.97, 3.46, 16.74], [-9.97, 5.76, 19.91], [-7.98, 4.61, 21.48], [-9.97, 3.46, 23.05], [-8.02, 4.6, 26.12], [-9.9, 5.76, 27.7], [-10.07, 3.51, 29.4], [-3.99, 2.3, 7.34], [-1.99, 1.15, 8.9], [-3.99, 6.91, 10.46], [-2.0, 1.15, 13.6], [-3.99, 2.3, 15.17], [-3.99, 0.0, 16.74], [-3.99, 2.3, 19.91], [-2.0, 1.15, 21.48], [-3.99, 0.0, 23.05], [-1.88, 1.14, 26.14], [-3.93, 2.28, 27.5], [-3.93, 0.08, 29.17], [-5.98, 5.75, 7.34], [-3.99, 4.6, 8.9], [-5.98, 3.45, 10.46], [-3.99, 4.61, 13.6], [-5.98, 5.76, 15.17], [-5.98, 3.46, 16.74], [-5.98, 5.76, 19.91], [-3.99, 4.61, 21.48], [-5.98, 3.46, 23.05], [-3.91, 4.62, 26.13], [-5.94, 5.74, 27.67], [-6.0, 3.33, 29.01], [-19.95, 2.3, 7.34], [-17.95, 1.15, 8.9], [-19.95, 6.91, 10.46], [-17.95, 1.15, 13.6], [-0.0, 2.3, 15.17], [0.0, 0.0, 16.74], [-0.0, 2.3, 19.91], [-17.95, 1.15, 21.48], [0.0, 0.0, 23.05], [-17.95, 1.1, 26.2], [-0.0, 2.28, 27.78], [-19.92, 0.01, 29.37], [-1.99, 5.75, 7.34], [-19.95, 4.6, 8.9], [-2.0, 3.45, 10.46], [-0.0, 4.61, 13.6], [-2.0, 5.76, 15.17], [-2.0, 3.46, 16.74], [-2.0, 5.76, 19.91], [-0.0, 4.61, 21.48], [-2.0, 3.46, 23.05], [-19.93, 4.57, 26.25], [-1.95, 5.75, 27.73], [-2.03, 3.46, 29.38], [-0.72, 1.39, 59.86], [-2.2, 6.62, 58.92], [-4.23, 0.99, 58.48], [-8.35, 0.68, 57.75], [-0.96, 3.09, 58.24], [-3.24, 2.81, 57.32], [-1.18, 6.47, 56.67], [-7.45, 3.26, 55.95], [-4.26, 5.89, 55.85], [-1.33, 1.86, 56.02], [-7.51, 5.48, 55.13], [-5.58, 2.05, 54.85], [-7.93, 1.79, 53.97], [-0.55, 4.63, 53.8], [-4.54, 3.65, 53.41], [-6.49, 5.06, 52.95], [-2.98, 6.81, 52.91], [-7.97, 3.34, 52.12], [-1.5, 1.61, 52.07], [-19.5, 0.19, 51.62], [-5.54, 1.18, 51.23], [-2.93, 5.25, 51.06], [-0.59, 5.51, 50.16], [-2.55, 1.99, 49.89], [-6.12, 5.18, 49.11], [-9.3, 2.45, 49.07], [-2.48, 6.65, 49.04], [-6.06, 2.92, 48.25], [-8.01, 6.32, 47.98], [-5.68, 6.57, 47.08], [-3.08, 3.74, 46.91], [-9.06, 4.73, 46.54], [-7.12, 3.31, 46.08], [-0.65, 1.55, 46.04], [-5.63, 5.02, 45.23], [-2.14, 6.76, 45.18], [-4.08, 1.28, 44.72], [-8.07, 0.29, 44.36], [-0.7, 3.11, 44.2], [-3.02, 2.87, 43.28], [-1.07, 6.38, 43.01], [-7.46, 3.19, 42.23], [-4.31, 5.91, 42.19], [-1.13, 1.72, 42.16], [-7.54, 5.44, 41.37], [-5.58, 2.06, 41.11], [-7.91, 1.79, 40.21], [-0.55, 4.63, 40.04], [-4.54, 3.65, 39.65], [-6.49, 5.06, 39.19], [-2.98, 6.81, 39.15], [-7.97, 3.34, 38.36], [-1.5, 1.61, 38.31], [-19.5, 0.19, 37.86], [-5.54, 1.2, 37.52], [-2.96, 5.23, 37.33], [-0.62, 5.47, 36.46], [-2.52, 1.97, 36.1], [-6.24, 5.44, 35.5], [-9.26, 2.52, 35.47], [-2.48, 6.63, 35.32], [-6.08, 3.19, 34.73], [-8.1, 6.47, 34.23], [-5.77, 6.79, 33.43], [-3.15, 3.98, 33.34], [-9.0, 4.7, 32.93], [-6.98, 3.44, 32.47], [-5.57, 5.23, 31.67], [-10.7, 1.39, 59.86], [-12.18, 6.62, 58.92], [-14.2, 0.99, 58.48], [-18.33, 0.68, 57.75], [-10.93, 3.09, 58.24], [-13.21, 2.81, 57.32], [-11.16, 6.47, 56.67], [-17.43, 3.26, 55.95], [-14.24, 5.89, 55.85], [-11.3, 1.86, 56.02], [-17.49, 5.48, 55.13], [-15.55, 2.05, 54.85], [-17.91, 1.79, 53.97], [-10.53, 4.63, 53.8], [-14.51, 3.65, 53.41], [-16.46, 5.06, 52.95], [-12.95, 6.81, 52.91], [-17.95, 3.34, 52.12], [-11.47, 1.61, 52.07], [-9.53, 0.19, 51.62], [-15.51, 1.18, 51.23], [-12.9, 5.25, 51.06], [-10.57, 5.51, 50.16], [-12.53, 1.99, 49.89], [-16.1, 5.18, 49.11], [-19.27, 2.45, 49.07], [-12.45, 6.65, 49.04], [-16.03, 2.92, 48.25], [-17.99, 6.32, 47.98], [-15.66, 6.57, 47.08], [-13.06, 3.74, 46.91], [-19.04, 4.73, 46.54], [-17.1, 3.31, 46.08], [-10.63, 1.55, 46.04], [-15.61, 5.02, 45.23], [-12.11, 6.76, 45.18], [-14.05, 1.28, 44.72], [-18.04, 0.29, 44.36], [-10.67, 3.11, 44.2], [-13.0, 2.87, 43.28], [-11.05, 6.38, 43.01], [-17.44, 3.19, 42.23], [-14.28, 5.91, 42.19], [-11.11, 1.72, 42.16], [-17.51, 5.44, 41.37], [-15.56, 2.06, 41.11], [-17.89, 1.79, 40.21], [-10.53, 4.63, 40.04], [-14.51, 3.65, 39.65], [-16.46, 5.06, 39.19], [-12.95, 6.81, 39.15], [-17.95, 3.34, 38.36], [-11.47, 1.61, 38.31], [-9.53, 0.19, 37.86], [-15.42, 1.2, 37.54], [-12.95, 5.24, 37.31], [-10.59, 5.49, 36.45], [-12.48, 1.98, 36.07], [-17.0, 5.62, 35.74], [-19.25, 2.53, 35.49], [-12.45, 6.63, 35.28], [-16.0, 3.53, 34.9], [-18.52, 6.36, 33.94], [-16.13, 6.78, 33.67], [-12.0, 4.93, 31.9], [-19.25, 4.46, 32.71], [-17.25, 3.15, 32.71], [-15.3, 4.63, 32.81]], "relaxed_positions_A": [[-15.96, 2.3, 7.34], [-13.96, 1.15, 8.9], [-15.96, 6.91, 10.46], [-13.96, 1.15, 13.6], [-15.96, 2.3, 15.17], [-15.96, 0.0, 16.74], [-15.96, 2.3, 19.91], [-13.96, 1.15, 21.48], [-15.96, 0.0, 23.05], [-13.87, 1.1, 26.26], [-15.96, 2.23, 27.71], [-15.93, -0.04, 29.28], [-17.95, 5.75, 7.34], [-15.96, 4.6, 8.9], [-17.95, 3.45, 10.46], [-15.96, 4.61, 13.6], [-17.95, 5.76, 15.17], [-17.95, 3.46, 16.74], [-17.95, 5.76, 19.91], [-15.96, 4.61, 21.48], [-17.95, 3.46, 23.05], [-15.89, 4.53, 26.18], [-17.93, 5.72, 27.72], [-17.91, 3.42, 29.25], [-11.97, 2.3, 7.34], [-9.97, 1.15, 8.9], [-11.97, 6.91, 10.46], [-9.97, 1.15, 13.6], [-11.97, 2.3, 15.17], [-11.97, 0.0, 16.74], [-11.97, 2.3, 19.91], [-9.97, 1.15, 21.48], [-11.97, 0.0, 23.05], [-10.04, 1.04, 26.27], [-11.95, 2.26, 27.84], [-11.96, -0.14, 29.57], [-13.96, 5.75, 7.34], [-11.97, 4.6, 8.9], [-13.96, 3.45, 10.46], [-11.97, 4.61, 13.6], [-13.96, 5.76, 15.17], [-13.96, 3.46, 16.74], [-13.96, 5.76, 19.91], [-11.97, 4.61, 21.48], [-13.96, 3.46, 23.05], [-11.93, 4.6, 26.31], [-13.97, 5.69, 27.82], [-13.91, 3.37, 29.42], [-7.98, 2.3, 7.34], [-5.98, 1.15, 8.9], [-7.98, 6.91, 10.46], [-5.98, 1.15, 13.6], [-7.98, 2.3, 15.17], [-7.98, 0.0, 16.74], [-7.98, 2.3, 19.91], [-5.98, 1.15, 21.48], [-7.98, 0.0, 23.05], [-5.99, 0.99, 26.09], [-7.96, 2.16, 27.67], [-7.94, -0.06, 29.35], [-9.97, 5.75, 7.34], [-7.98, 4.6, 8.9], [-9.97, 3.45, 10.46], [-7.98, 4.61, 13.6], [-9.97, 5.76, 15.17], [-9.97, 3.46, 16.74], [-9.97, 5.76, 19.91], [-7.98, 4.61, 21.48], [-9.97, 3.46, 23.05], [-8.02, 4.53, 26.23], [-9.92, 5.66, 27.9], [-9.96, 3.31, 29.41], [-3.99, 2.3, 7.34], [-1.99, 1.15, 8.9], [-3.99, 6.91, 10.46], [-2.0, 1.15, 13.6], [-3.99, 2.3, 15.17], [-3.99, 0.0, 16.74], [-3.99, 2.3, 19.91], [-2.0, 1.15, 21.48], [-3.99, 0.0, 23.05], [-1.91, 1.11, 26.1], [-3.93, 2.23, 27.55], [-3.91, 0.01, 29.21], [-5.98, 5.75, 7.34], [-3.99, 4.6, 8.9], [-5.98, 3.45, 10.46], [-3.99, 4.61, 13.6], [-5.98, 5.76, 15.17], [-5.98, 3.46, 16.74], [-5.98, 5.76, 19.91], [-3.99, 4.61, 21.48], [-5.98, 3.46, 23.05], [-3.95, 4.59, 26.13], [-5.95, 5.69, 27.78], [-5.93, 3.28, 29.12], [-19.95, 2.3, 7.34], [-17.95, 1.15, 8.9], [-19.95, 6.91, 10.46], [-17.95, 1.15, 13.6], [0.0, 2.3, 15.17], [0.0, 0.0, 16.74], [0.0, 2.3, 19.91], [-17.95, 1.15, 21.48], [0.0, 0.0, 23.05], [-17.94, 1.08, 26.13], [0.03, 2.25, 27.75], [-19.91, -0.03, 29.31], [-1.99, 5.75, 7.34], [-19.95, 4.6, 8.9], [-2.0, 3.45, 10.46], [0.0, 4.61, 13.6], [-2.0, 5.76, 15.17], [-2.0, 3.46, 16.74], [-2.0, 5.76, 19.91], [0.0, 4.61, 21.48], [-2.0, 3.46, 23.05], [-19.92, 4.55, 26.16], [-1.93, 5.72, 27.72], [-1.99, 3.41, 29.29], [-0.77, 1.44, 60.05], [-2.24, 6.67, 59.1], [-4.27, 1.04, 58.67], [-8.4, 0.73, 57.93], [-1.0, 3.13, 58.43], [-3.28, 2.86, 57.5], [-1.23, 6.52, 56.86], [-7.49, 3.3, 56.13], [-4.3, 5.93, 56.03], [-1.37, 1.91, 56.2], [-7.56, 5.53, 55.32], [-5.62, 2.09, 55.03], [-7.98, 1.84, 54.16], [-0.59, 4.68, 53.98], [-4.58, 3.69, 53.6], [-6.53, 5.11, 53.14], [-3.02, 6.85, 53.09], [-8.01, 3.39, 52.3], [-1.54, 1.65, 52.25], [-19.55, 0.23, 51.8], [-5.58, 1.22, 51.42], [-2.97, 5.3, 51.24], [-0.64, 5.56, 50.34], [-2.6, 2.04, 50.08], [-6.17, 5.22, 49.3], [-9.34, 2.5, 49.26], [-2.52, 6.7, 49.22], [-6.1, 2.97, 48.44], [-8.05, 6.37, 48.17], [-5.73, 6.61, 47.26], [-3.12, 3.79, 47.09], [-9.11, 4.78, 46.72], [-7.16, 3.36, 46.26], [-0.7, 1.6, 46.22], [-5.68, 5.06, 45.41], [-2.18, 6.81, 45.36], [-4.12, 1.32, 44.91], [-8.11, 0.33, 44.54], [-0.74, 3.15, 44.38], [-3.06, 2.91, 43.47], [-1.12, 6.43, 43.19], [-7.51, 3.24, 42.42], [-4.35, 5.96, 42.38], [-1.17, 1.77, 42.35], [-7.58, 5.49, 41.56], [-5.62, 2.1, 41.29], [-7.95, 1.84, 40.39], [-0.59, 4.68, 40.22], [-4.58, 3.69, 39.84], [-6.53, 5.11, 39.38], [-3.02, 6.85, 39.33], [-8.01, 3.39, 38.54], [-1.54, 1.65, 38.5], [-19.55, 0.23, 38.04], [-5.59, 1.19, 37.67], [-3.02, 5.34, 37.46], [-0.66, 5.6, 36.54], [-2.57, 2.13, 36.35], [-6.42, 5.4, 35.6], [-9.27, 2.55, 35.59], [-2.54, 6.82, 35.5], [-6.09, 3.14, 34.84], [-8.28, 6.33, 34.21], [-5.94, 6.77, 33.53], [-3.09, 4.17, 33.7], [-9.04, 4.56, 32.83], [-6.93, 3.34, 32.56], [-5.56, 5.18, 31.82], [-10.74, 1.44, 60.05], [-12.22, 6.67, 59.1], [-14.24, 1.04, 58.67], [-18.37, 0.73, 57.93], [-10.98, 3.13, 58.43], [-13.25, 2.86, 57.5], [-11.2, 6.52, 56.86], [-17.47, 3.3, 56.13], [-14.28, 5.93, 56.03], [-11.34, 1.91, 56.2], [-17.53, 5.53, 55.32], [-15.59, 2.09, 55.03], [-17.95, 1.84, 54.16], [-10.57, 4.68, 53.98], [-14.56, 3.69, 53.6], [-16.51, 5.11, 53.14], [-12.99, 6.85, 53.09], [-17.99, 3.39, 52.3], [-11.51, 1.65, 52.25], [-9.57, 0.23, 51.8], [-15.55, 1.22, 51.42], [-12.95, 5.3, 51.24], [-10.61, 5.56, 50.34], [-12.57, 2.04, 50.08], [-16.14, 5.22, 49.3], [-19.31, 2.5, 49.26], [-12.5, 6.7, 49.22], [-16.08, 2.97, 48.44], [-18.03, 6.37, 48.17], [-15.7, 6.61, 47.26], [-13.1, 3.79, 47.09], [-19.08, 4.78, 46.72], [-17.14, 3.36, 46.26], [-10.67, 1.6, 46.22], [-15.65, 5.06, 45.41], [-12.16, 6.81, 45.36], [-14.1, 1.32, 44.91], [-18.09, 0.33, 44.54], [-10.71, 3.15, 44.38], [-13.04, 2.91, 43.47], [-11.09, 6.43, 43.19], [-17.48, 3.24, 42.42], [-14.33, 5.96, 42.38], [-11.15, 1.77, 42.35], [-17.56, 5.49, 41.56], [-15.6, 2.1, 41.29], [-17.93, 1.84, 40.39], [-10.57, 4.68, 40.22], [-14.56, 3.69, 39.84], [-16.51, 5.11, 39.38], [-12.99, 6.85, 39.33], [-17.99, 3.39, 38.54], [-11.51, 1.65, 38.5], [-9.57, 0.23, 38.04], [-15.57, 1.16, 37.56], [-13.0, 5.32, 37.48], [-10.65, 5.6, 36.57], [-12.53, 2.14, 36.31], [-17.17, 5.33, 35.96], [-19.21, 2.6, 35.61], [-12.54, 6.8, 35.51], [-16.05, 3.55, 34.85], [-18.1, 6.54, 34.08], [-16.07, 6.85, 32.85], [-12.31, 5.07, 32.72], [-19.27, 4.76, 32.88], [-17.52, 3.18, 32.74], [-15.5, 4.6, 32.6]], "largest_force_eV_per_A": 0.052}, "notes_on_the_results": {"warnings": ["Ba₃As₁₄'s bare levels, and so the dipole, are those of its partly filled plane, and may be far from a real surface's. So may the line-up, where the crystals hardly bond.", "The joined cell has rearranged, moving an atom of Ba in Ba₃As₁₄ by 1.6 Å, and another search could end elsewhere."]}, "run_times": ["structure search with the learned potential PET-MAD and D3 (256 atoms): 416 s on 16 vCPUs (Intel Xeon).", "r²SCAN+rVV10 potentials and edges of a bulk crystal in our DFT code, 2 runs (6 to 34 atoms): 5 to 16 s each on 16 vCPUs (AMD EPYC).", "HSE06 band edges of a bulk crystal in our DFT code (6 atoms): 9 s on 16 vCPUs (AMD EPYC).", "HSE06 band edges of a bulk crystal in our DFT code (34 atoms): 66 s on 60 vCPUs (Intel Xeon).", "r²SCAN+rVV10 relaxation of a slab in our DFT code, 2 runs (256 atoms): 1,358 to 3,806 s each on 60 vCPUs (Intel Xeon).", "r²SCAN+rVV10 single point of a slab in our DFT code (256 atoms): 954 s on 60 vCPUs (Intel Xeon).", "r²SCAN+rVV10 relaxation of a slab in our DFT code, 2 runs (120 to 136 atoms): 90 to 294 s each on 16 vCPUs (Intel Xeon).", "r²SCAN+rVV10 single point of a slab in our DFT code, 2 runs (120 to 136 atoms): 102 to 346 s each on 16 vCPUs (Intel Xeon).", "r²SCAN+rVV10 relaxation of a slab in our DFT code, with no result as it stopped with an error, 4 runs: 712 to 2,012 s each on 16 vCPUs (Intel Xeon)."]}